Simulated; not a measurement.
{"property": "binding of a point defect to a dislocation", "host": "W", "host_structure": "bcc", "dislocation": "1/2⟨111⟩ screw dislocation", "burgers_vector": "1/2⟨111⟩, 2.73 Å long", "line": "⟨111⟩", "defect": "interstitial C", "series": ["Interstitials at the 1/2⟨111⟩ screw dislocation in W, by defect", "Interstitial C at the dislocations of W, by dislocation", "Interstitial C at the 1/2⟨111⟩ screw dislocation in bcc elements, by host"], "definition": "The defect's energy in the perfect crystal less that at its best place found at the core, each over the same cell without it, so that a positive value means attraction. The defect is defined by the atoms added and removed, and may take any shape.", "cell": "A periodic cell of 693 atoms, 8.2 Å long along the line, has two straight dislocations of opposite sign. Each lies 24 Å from the nearest other, and the cell was strained to cancel its mean normal stresses across the line, which leaves shear stresses of up to 0.2 GPa. One dislocation takes the defect.", "method": "Plane-wave PAW DFT in our DFT code, at 0 K, with no vibrations or spin–orbit coupling. Every run has a cutoff of 330 eV (the middle of its fade, and below the program's default for many elements), with our DFT code's larger frozen core for W, and Gaussian smearing of 0.25 eV. PBEsol relaxed the structures, at its own lattice. The values in r²SCAN and RPBE are single points on those, scaled to each one's own volume. Each supercell's energy follows our DFT code's search for lower electronic states, magnetic ones included. The reference is a perfect supercell of 216 atoms with the same length along the line. Forces are under 0.02 eV/Å, with the atoms over 11 Å across the line from the defect held, on a 1×1×2 k-mesh that is shifted by a quarter step. Half-shifted meshes of 2×2×8 and 3×3×8 in the two cells, run from the same moments with no new search, change PBEsol's binding by -0.07 eV, which is added to each method's value. They also decide between places within 0.08 eV.", "search": "At the core the learned potential PET-MAD made 80 relaxations, from unlike hollows and other places and from random leaps. DFT relaxed 3 structures: the lowest of those. The perfect crystal was searched likewise, with 1 in DFT.", "known_errors": "This kind of calculation narrowly missed its check against measurements. r²SCAN gave 9 of 13 bindings within a factor of 1.5 (median error 18%), while H in Al, N in Fe, O in Ta and Ag in Al were 36 to 70% too weak. Differences between like cases had 13 of 16 signs right, but a median error of 53%, where 50% was allowed. That covers only the hosts Al, Fe, Ni, Cu, Ag, Ta and W. In a test with embedded-atom potentials, this cell bound a vacancy 0% more strongly in W and 6% more strongly in Fe than a cell over twice as wide. In 5 DFT repeats, a line at least half as long again changed the binding by 0.015 eV (3%) on average. In 11 random cases, a search twice as wide and from another seed changed none by over 0.03 eV (3%). On nine bindings in Al, Cu, Mo and W, eight of them in smaller cells, r²SCAN in VASP differed by 0.012 eV (2%) on average, and by at most 0.035 eV (9%). On 27 in Al, Nb and Ta it differed by 0.029 eV (4%) on average, and most for Fe, whose moments differed too: by 0.12 eV (14%) in Ta, and by 0.23 eV in Nb, where our DFT code found no binding. In 58 tests of r²SCAN, PBEsol and RPBE on small cells, these settings gave forces within 0.5% of those at 600 eV with the default cores.", "binding_energy_eV": {"PBEsol": 1.72, "r²SCAN": 1.65, "RPBE": 1.56}, "agreement": "All find attraction. They span 0.16 eV, or 10% of their mean size.", "by_place": {"about": "PBEsol's binding at each unlike place that it relaxed, on the relaxations' mesh, plus the finer meshes' change of the best place's binding. So the other rows can be 0.1 eV off.", "columns": ["x from the core's middle (Å)", "y", "the clean site's volume (% over the crystal's)", "nearest atoms", "binding (eV)"], "rows": [[1.3, 0.7, 2.8, "6 W at 2.11–2.18 Å", 1.72], [0.0, 3.7, 1.3, "6 W at 2.02–2.17 Å", 1.44], [1.3, 1.4, 2.4, "6 W at 2.03–2.29 Å", 1.43]]}, "structures_in_PBEsol": {"about": "Of the main states. Atoms are given in Å from the guest, with z along the line, and at the core y normal to {110}. The crystal's nearest neighbours are 2.73 Å apart. An interstitial's clean site is the six nearest atoms of the clean cell. A Löwdin charge depends on its basis, and suits only a comparison of the two places.", "clean_core": {"atoms_unlike_the_crystal's_by_common_neighbour_analysis_in_2.73_ang_of_line": {"other": 3}}, "at_the_core": {"ang_from_the_core's_middle": 1.4, "clean_site's_Voronoi_volume_percent_over_the_crystal's": 2.8, "nearest_atoms": "6 W at 2.11–2.18 Å", "host_atoms_that_moved_over_0.3_bonds": 0, "Lowdin_charge_e": -0.72, "moment_added_to_the_cell_muB": 0.0, "atoms": ["C 0.00 0.00 0.00", "W 0.02 -1.69 -1.27", "W -1.45 0.85 1.29", "W 1.40 0.85 1.39", "W 1.43 0.77 -1.43", "W -1.35 0.79 -1.51", "W 0.03 -1.55 1.53", "W -2.62 -1.52 0.01", "W 0.02 3.04 -0.08", "W 2.65 -1.51 0.06", "W -2.59 3.01 -0.65", "W 0.01 3.03 2.66", "W 1.32 -3.75 0.66", "W 2.63 3.02 0.55", "W 3.93 0.76 -0.58", "W -3.93 0.77 0.52", "W -1.29 -3.79 -0.51", "W 2.63 -1.52 -2.67", "W -2.60 -1.51 -2.72", "W -2.60 -1.50 2.74"]}, "in_the_perfect_crystal": {"nearest_atoms": "6 W at 1.94–2.18 Å", "host_atoms_that_moved_over_0.3_bonds": 0, "Lowdin_charge_e": -0.68, "moment_added_to_the_cell_muB": 0.0, "atoms": ["C 0.00 0.00 0.00", "W -1.58 0.00 1.12", "W 1.58 0.00 -1.13", "W 1.27 0.00 1.76", "W -1.27 0.00 -1.76", "W 0.00 2.18 0.00", "W 0.00 -2.18 0.00", "W -0.02 2.23 2.74", "W 0.02 -2.23 -2.74", "W -0.02 -2.23 2.74", "W 0.02 2.23 -2.74", "W 2.60 2.23 0.88", "W -2.60 -2.23 -0.88", "W 2.60 -2.23 0.88", "W -2.60 2.23 -0.88", "W -1.31 0.00 3.71", "W 1.31 0.00 -3.71", "W 3.94 0.00 -0.02", "W -3.94 0.00 0.02", "W 2.62 -2.27 -1.87", "W 2.62 2.27 -1.87", "W -2.62 -2.27 1.87", "W -2.62 2.27 1.86"]}}, "run_times": ["PBEsol relaxation of the host alone in the dipole's cell, with a search for lower electronic states, in our DFT code (693 atoms): 180 s on one H200.", "a search of a defect's sites and shapes, with the learned potential PET-MAD, 2 runs (216 to 693 atoms): 207 to 216 s each on 16 vCPUs (AMD EPYC, Intel Xeon).", "PBEsol relaxation of the defect in the dipole's cell, with a search for lower electronic states, in our DFT code, 2 runs (694 atoms): 179 to 197 s each on one H200.", "PBEsol relaxation of the defect in the dipole's cell, with a search for lower electronic states, in our DFT code (694 atoms): 169 s on one H100.", "PBEsol single point of the host alone in the dipole's cell, on a finer mesh, in our DFT code (693 atoms): 131 s on one H100.", "PBEsol single point of the defect in the dipole's cell, on a finer mesh, in our DFT code (694 atoms): 128 s on one H200.", "r²SCAN single point of the defect in the dipole's cell, with a search for lower electronic states, in our DFT code (694 atoms): 265 s on one H200.", "r²SCAN single point of the host alone in the dipole's cell, with a search for lower electronic states, in our DFT code (693 atoms): 254 s on one H200.", "RPBE single point of the defect in the dipole's cell, with a search for lower electronic states, in our DFT code (694 atoms): 140 s on one H100.", "RPBE single point of the host alone in the dipole's cell, with a search for lower electronic states, in our DFT code (693 atoms): 140 s on one H200.", "PBEsol relaxation of the host alone in the perfect supercell, with a search for lower electronic states, in our DFT code (216 atoms): 1,036 s on 8 vCPUs (AMD EPYC).", "PBEsol relaxation of the defect in the perfect supercell, with a search for lower electronic states, in our DFT code (217 atoms): 1,633 s on 8 vCPUs (AMD EPYC).", "PBEsol single point of the host alone in the perfect supercell, on a finer mesh, in our DFT code (216 atoms): 25 s on one H200.", "PBEsol single point of the defect in the perfect supercell, on a finer mesh, in our DFT code (217 atoms): 26 s on one H200.", "r²SCAN single point of the defect in the perfect supercell, with a search for lower electronic states, in our DFT code (217 atoms): 2,587 s on 8 vCPUs (AMD EPYC).", "r²SCAN single point of the host alone in the perfect supercell, with a search for lower electronic states, in our DFT code (216 atoms): 1,299 s on 8 vCPUs (AMD EPYC).", "RPBE single point of the defect in the perfect supercell, with a search for lower electronic states, in our DFT code (217 atoms): 1,537 s on 8 vCPUs (AMD EPYC).", "RPBE single point of the host alone in the perfect supercell, with a search for lower electronic states, in our DFT code (216 atoms): 767 s on 8 vCPUs (AMD EPYC)."]}